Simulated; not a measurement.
{"formula": "Cs4KAt5", "space_group": "I4/mmm", "property": "orbital make-up of the electronic states", "method": {"name": "r²SCAN+rVV10, with Löwdin's projections of the states", "program": "our DFT code", "known_error": "In our tests on 61 crystals, our DFT code and VASP agreed within 0.05 eV on a centre and 1 point on a share nine times in ten, but another choice of orbitals often changes a share by 10 to 60% of itself, and typically moves a centre by 0.1 eV, or by 0.3 for an early metal's d and 0.7 for a metal's p."}, "notes": ["Our DFT code projects the states on free atoms' orbitals, made orthogonal by Löwdin's method, and our own script averages over energy, so counts and shares are approximate.", "A shell's centre is the mean energy of the middle 80% of its filled states, over all its element's atoms, and its marks are the means around their 10% and 90% points. Its count includes its share of the bonds, so a formally empty shell has one too.", "Energies are from the valence-band top, and states are counted down to −17 eV. A shell may have gaps between its marks, so its centre is a mean and needn't be a level. Weight in a distant band can pull a mark far out, and the centre too.", "The shares of the highest filled and the lowest empty state are means over any states that are degenerate with them. Those within 0.3 eV can differ, since a flatter band nearby can outweigh that state.", "The empty d shell of Cs isn't projected on, so the other atoms' shares take in part of that weight.", "These states are calculated without spin–orbit coupling, which would split At 6p and Cs 5p.", "The remaining notes are on the crystal's structure and ground state.", "Nearly all the compounds of At from which the hull is built are copies of like elements' compounds, so a missing competing phase is likelier than usual.", "Spin–orbit coupling, left out unless a result names it, is strong in At. In our r²SCAN tests it raised four astatides' formation energies by 0.2 eV per At atom, lowered KAtF₄'s by as much, and narrowed the astatides' gaps by up to 0.9 eV.", "The gap in r²SCAN+rVV10 is typically 20 to 30% too narrow, by our tests.", "With spin–orbit coupling a gap in r²SCAN+rVV10 is usually too narrow, so it needn't be nearer the real one than the gap without."], "caution": "Some of these results are doubtful; see the notes after them.", "values": {"filled_shells": {"Cs 5p": {"electrons_per_atom": 6.0, "centre_eV": -7.23, "lower_mark_eV": -7.3, "upper_mark_eV": -7.1}, "K 3p": {"electrons_per_atom": 6.0, "centre_eV": -12.87, "lower_mark_eV": -13.0, "upper_mark_eV": -12.7}, "At 6p": {"electrons_per_atom": 5.7, "centre_eV": -0.44, "lower_mark_eV": -0.8, "upper_mark_eV": -0.2}}, "shares_within_0.3_eV_of_the_valence_band_top_percent": {"At 6p": 98, "the rest": 2}, "shares_within_0.3_eV_of_the_conduction_band_bottom_percent": {"At 6p": 3, "the rest": 97}, "shares_of_the_highest_filled_state_percent": {"At 6p": 99, "the rest": 1}, "shares_of_the_lowest_empty_state_percent": {"the rest": 100}}, "structure": {"cell": {"a": 5.472, "c": 38.496}, "sites": [["Cs", "4e", 0, 0, 0.1977], ["Cs", "4e", 0, 0, 0.401], ["K", "2a", 0, 0, 0], ["At", "2b", 0, 0, 0.5], ["At", "4e", 0, 0, 0.0949], ["At", "4e", 0, 0, 0.2994]], "relaxed_in": "r²SCAN+rVV10", "starting_structure": "a guess, made by putting other elements into another crystal's structure, with its cell estimated from like compounds, by learned potentials and a fit to DFT's volumes"}, "ground_state": {"method": "r²SCAN+rVV10", "program": "our DFT code", "energy_above_hull_meV_per_atom": 46, "magnetic_order": "none"}, "notes_on_the_results": {"notes": ["The highest energy at which Cs 5p holds most of the states is −7.09 eV, and the next band begins 6.00 eV above that. The highest energy at which K 3p holds most of the states is −12.74 eV, with no empty range between that and the next filled states.", "The rest of the states lies in shells that aren't named, such as most elements' outer s, or in no orbital, as between the atoms. At the conduction-band bottom it is so large that the named shells are a poor description. Most metals' empty p shells aren't projected on, so their neighbours' counts and shares take in part of that weight."]}, "run_times": {"this_property": ["Our DFT code, r²SCAN+rVV10 single point with density of states (10 atoms, 5×5×5 k-mesh, 10×10×10 k-mesh for the density of states): 41 s on 16 vCPUs (Intel Xeon)."]}}